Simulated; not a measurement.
{"property": "local vibrational modes of a defect", "host": "wurtzite GaN", "formula": "GaN", "defect": "F on a site of N paired with a vacancy of Ga", "symbol": "F_N–v_Ga", "charge": "+1", "space_group_of_the_host": "P6_3mc", "series": ["Local modes of F on a site of N paired with another defect, in wurtzite GaN", "Local modes of F_N–v_Ga in wurtzite GaN, by charge", "Local modes of F_N–v_Ga(+1) across hosts"], "method": "Every value is calculated by DFT, and not measured, in the plane-wave PAW program VASP 6.6.1, and is in the meta-GGA r²SCAN unless it's under another method's name. The cell has 72 sites, on the lattice of r²SCAN in our DFT code, with one mean-value k-point, a cutoff of 500 eV and the PAW files F_GW_new, Ga_d_GW and N_GW_new. Its charge has a uniform background, and its forces no correction for that. Each run began with a rough one in PBEsol, from neutral atoms, whose mismatch in charge can set off a BRMIX warning there. The form and spin that it starts from were the lowest at this charge in HSE06, in a search of many sites, shapes and spins in our DFT code, on an earlier build, in which this charge is stable for some Fermi levels. That leaves out states whose carrier spreads into the host's bands. Such a search misses a lower form in about 4% of cases. r²SCAN relaxed that start, and moved the light atom (F#1) by ±0.02 Å along three axes. The other force constants began as the perfect supercell's in r²SCAN, with guessed springs for new bonds. Those that a local mode needs were then calculated, by further moves along it, until at least 95% of it lay along calculated moves. That analysis is by our own code. To compare methods, the screened hybrid HSE06 and the GGAs PBEsol and RPBE were each set to relax the defect in that cell, and to move one light atom there along its stiffest axis. All keep that one lattice. Each method's own would change its values. There is no dispersion term, spin–orbit coupling, temperature or zero-point expansion of the lattice.", "lab_check": "For modes of heavier atoms, r²SCAN passed a check against 45 measured lines in semiconductors, with none in an oxide. It found no mode for one. Its harmonic values of the rest were 2.0% off on average and 9% at worst, and its changes between defects in one host were 8% off, with the right sign in 269 of the 270 that were over 3%. HSE06 was about 2% off, and PBEsol and RPBE 3 to 4% too low. Over both H and heavier atoms, 45 isotope shifts were 4.6% off. Most of the measured lines were read in abstracts, reviews and tables, and no mode in a gap of the host's bands was among them.", "known_error": "In 95 defects in oxides, nitrides and other crystals with wide gaps, a cell of about twice this size changed local modes by 0.5% on average and 2.6% at most, but for one that relaxed otherwise. A 2×2×2 k-mesh changed those of about 120 defects by 0.2% on average and 3% at most. Harder PAW files at 950 eV changed 115 defects' modes by 0.5% on average and 7% at most. Moving every atom changed three defects' by at most 0.2%. A mode near a band's edge can count as local in one cell and not in another, and one can be missed if it's weakly localised, above all in a gap, or if it lies mostly on a displaced neighbour. Under 1,000 cm⁻¹ HSE06's values, which come from its forces, are now and then rough. ", "definitions": "A local mode here lies outside the perfect crystal's phonon bands (over 1% above their top, or in a gap and 2.5% clear of them), and has at least 30% of its kinetic energy on the light atoms and their neighbours. The defect's other atoms may have modes of their own, which are given apart, and only where they were calculated and lie over 2% above the bands. The point group is that of the atoms within about 3 Å of the defect, to 0.05 Å. Modes that it makes degenerate are given as one, at their mean, since the cell's shape and its k-points can split them, and can lower the point group too. Wavenumbers are harmonic unless they're called anharmonic, and are for each element's commonest isotope. Whether a mode shows in infrared absorption or Raman scattering isn't calculated. A light atom's force constants and own wavenumbers are with every other atom held, along its three principal axes, and aren't lines of a spectrum. Its quartiles are those of the wavenumbers among which its kinetic energy along that axis is shared once all atoms move. Inside the host's bands these are rough, since they rest mostly on the perfect crystal's force constants, and are no sharp lines. A small v is a vacancy.", "notes": ["In the search another spin lay within about 0.1 eV, so its spin is undecided."], "structure_in_r²SCAN": {"shape": "One F lies on a 4-fold site of N, with 3 Ga at 2.07 to 2.11 Å. A 4-fold site of Ga is empty, 2.18 Å from the F.", "point_group": "Cs", "atoms_Å": {"F#1": "0.000 0.000 0.000", "Ga#2": "-1.560 1.109 0.785", "Ga#3": "0.189 -1.910 0.782", "Ga#4": "0.191 0.102 -2.097", "N#5": "1.792 1.024 2.764", "N#6": "3.537 0.016 0.024", "N#7": "1.789 3.038 0.024"}, "largest_force_left_eV/Å": 0.009}, "electrons_in_r²SCAN": {"net_spin_μB": 2, "moments_in_the_atoms'_spheres_μB": {"N#5": 0.26, "N#6": 0.52, "N#7": 0.53}, "least_gap_within_one_spin_at_the_k_point_eV": 0.71, "energies_of_other_net_spins_above_it_unrelaxed_eV": {"0 μB, with every electron paired (opposed spins weren't tried, and may lie lower)": 0.85, "4 μB": 3.11}}, "top_of_the_host's_phonon_bands_in_r²SCAN": "742 cm⁻¹, from the force constants of a perfect cell of 156 sites. Those lack the long-range field of the longest longitudinal optical waves, which may lie higher, or in a gap. Without that field a gap among the optical bands can also close, and a mode in it then isn't listed.", "local_modes": "In r²SCAN none was found about F#1, whose motion is shared among the host's own modes, or only weakly localised.", "light_atoms_in_r²SCAN": [{"atom": "F#1", "neighbours_Å": {"Ga#2": 2.068, "Ga#3": 2.073, "Ga#4": 2.108}, "principal_axes": [{"axis": "0.54 -0.84 -0.07", "force_constant_eV/Å²": 6.22, "own_wavenumber_cm⁻¹": 298, "quartiles_cm⁻¹": [280, 300, 300]}, {"axis": "-0.31 -0.27 0.91", "force_constant_eV/Å²": 5.58, "own_wavenumber_cm⁻¹": 283, "quartiles_cm⁻¹": [260, 280, 290]}, {"axis": "0.79 0.47 0.40", "force_constant_eV/Å²": 3.75, "own_wavenumber_cm⁻¹": 232, "quartiles_cm⁻¹": [180, 240, 250]}]}], "own_wavenumber_of_F#1_along_its_stiffest_axis": {"by_method_cm⁻¹": {"r²SCAN": 298, "HSE06": 288, "PBEsol": 285, "RPBE": 294}, "methods'_range_as_%_of_their_mean": 4.7}, "bonds_by_method_Å": {"mean from F#1 to Ga#2, Ga#3 and Ga#4": {"r²SCAN": 2.083, "HSE06": 2.092, "PBEsol": 2.09, "RPBE": 2.102}}, "host_crystal": {"primitive_cell_Å": ["3.1839 0.0000 0.0000", "-1.5920 2.7574 0.0000", "0.0000 0.0000 5.1846"], "supercell_matrices": {"72 sites": [[-2, 1, 1], [2, -1, 1], [3, 3, 1]]}}, "run_times": ["r²SCAN relaxation, force constants and local modes, in VASP, in the small cell (71 atoms): 1,671 s on 16 vCPUs (AMD EPYC).", "HSE06 relaxation and displacements, in VASP, in the small cell (71 atoms): 4,422 s on 32 vCPUs (AMD EPYC).", "PBEsol relaxation and displacements, in VASP, in the small cell (71 atoms): 812 s on 16 vCPUs (AMD EPYC).", "RPBE relaxation and displacements, in VASP, in the small cell (71 atoms): 1,110 s on 16 vCPUs (Intel Xeon).", "r²SCAN single point at another spin, in VASP, in the small cell, 2 runs (71 atoms): 186 to 217 s each on 16 vCPUs (AMD EPYC)."]}